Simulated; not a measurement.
{"series": "The dislocations of BAs, each in its lowest form found", "what_changes": "the dislocation", "about": "These values are gathered from the members' own records, and the series may have further members that aren't given here. A pair of members is compared in the methods that have both. The methods disagree on it if two put it in opposite orders, each by more than any stated margin, and it's otherwise too close to tell if one is within that margin. Signs are counted likewise. A percentage is null where the mean size is within the margin. Agreement between methods doesn't show that they're right.", "quantities": [{"quantity": "the excess energy in that array, in eV for each Å of line", "methods_and_checks": ["Plane-wave PAW DFT, on periodic arrays of dislocations 1 to 4 nm apart. r²SCAN relaxed the structures, and the other methods are single points. This kind of calculation missed its check against measurements. Only 4 of 11 HSE06 level depths were within a factor of 1.5 (median error 61%), and those of partials in CdTe, ZnSe and GaN, which charge each other in these cells, were 680–850% too deep. r²SCAN matched 9 of 11 imaged forms, no better than guessing, missing AlN's edge and GaN's mixed core. Two spacings in CdTe were 1% and 11% too wide. Energies and bond lengths are unchecked."], "members": [{"member": "30° Shockley partial", "r²SCAN": 0.681, "HSE06": 0.691, "dielectric-dependent r²SCAN hybrid": 0.705}, {"member": "90° Shockley partial", "r²SCAN": 0.907, "HSE06": 0.924, "dielectric-dependent r²SCAN hybrid": 0.938}, {"member": "Frank partial of interstitial type", "note": "In r²SCAN this cell has little or no gap, so its energy and structure may depend on the few k-points along the line, and a hybrid's gap or moments there can be false.", "r²SCAN": 1.911, "HSE06": 1.959, "dielectric-dependent r²SCAN hybrid": 1.982}, {"member": "Frank partial of vacancy type", "note": "A core is split or spread over 6 Å, so its parts lie nearer to the other dislocation than its middle does, and its energy depends on this cell more than a compact one's.", "r²SCAN": 1.545, "HSE06": 1.582, "dielectric-dependent r²SCAN hybrid": 1.6}, {"member": "perfect screw dislocation", "note": "A core is split or spread over 7 Å, so its parts lie nearer to the other dislocation than its middle does, and its energy depends on this cell more than a compact one's. The lowest form here is split into two 30° partials, side by side. ", "r²SCAN": 1.374, "HSE06": 1.399, "dielectric-dependent r²SCAN hybrid": 1.423}, {"member": "perfect 60° dislocation", "note": "In r²SCAN this cell has little or no gap, so its energy and structure may depend on the few k-points along the line, and a hybrid's gap or moments there can be false. The DFT code warned of unstable_filling in the dielectric-dependent r²SCAN hybrid.", "r²SCAN": 1.764, "HSE06": 1.812, "dielectric-dependent r²SCAN hybrid": 1.823}, {"member": "Lomer edge dislocation", "note": "So whatever happens over about 5 Å from a core may owe more to the cell than to a lone dislocation.", "r²SCAN": 1.731, "HSE06": 1.769, "dielectric-dependent r²SCAN hybrid": 1.782}], "agreement": {"margin": 0.005, "all methods": {"on_each_member's_sign": {"agree": 7, "disagree": 0}, "on_each_pair's_order": {"agree": 21, "disagree": 0}}, "HSE06 against r²SCAN": {"on_each_member's_sign": {"agree": 7, "disagree": 0}, "on_each_pair's_order": {"agree": 21, "disagree": 0}, "mean_difference": 0.0319, "mean_absolute_difference_as_percent_of_the_mean_size": 2.2, "mean_absolute_difference_in_changes_between_members_as_percent_of_their_mean_size": 3.3}, "dielectric-dependent r²SCAN hybrid against r²SCAN": {"on_each_member's_sign": {"agree": 7, "disagree": 0}, "on_each_pair's_order": {"agree": 21, "disagree": 0}, "mean_difference": 0.0486, "mean_absolute_difference_as_percent_of_the_mean_size": 3.4, "mean_absolute_difference_in_changes_between_members_as_percent_of_their_mean_size": 3.5}}}, {"quantity": "how far the array's Kohn–Sham gap lies below the crystal's, in eV", "methods_and_checks": ["Plane-wave PAW DFT, on periodic arrays of dislocations 1 to 4 nm apart. r²SCAN relaxed the structures, and the other methods are single points. This kind of calculation missed its check against measurements. Only 4 of 11 HSE06 level depths were within a factor of 1.5 (median error 61%), and those of partials in CdTe, ZnSe and GaN, which charge each other in these cells, were 680–850% too deep. r²SCAN matched 9 of 11 imaged forms, no better than guessing, missing AlN's edge and GaN's mixed core. Two spacings in CdTe were 1% and 11% too wide. Energies and bond lengths are unchecked."], "members": [{"member": "30° Shockley partial", "r²SCAN": 0.81, "HSE06": 0.8, "dielectric-dependent r²SCAN hybrid": 0.84}, {"member": "90° Shockley partial", "r²SCAN": 0.98, "HSE06": 1.0, "dielectric-dependent r²SCAN hybrid": 1.02}, {"member": "Frank partial of interstitial type", "note": "In r²SCAN this cell has little or no gap, so its energy and structure may depend on the few k-points along the line, and a hybrid's gap or moments there can be false.", "r²SCAN": 1.35, "HSE06": 1.53, "dielectric-dependent r²SCAN hybrid": 1.43}, {"member": "Frank partial of vacancy type", "note": "A core is split or spread over 6 Å, so its parts lie nearer to the other dislocation than its middle does, and its energy depends on this cell more than a compact one's.", "r²SCAN": 0.65, "HSE06": 0.72, "dielectric-dependent r²SCAN hybrid": 0.66}, {"member": "perfect screw dislocation", "note": "A core is split or spread over 7 Å, so its parts lie nearer to the other dislocation than its middle does, and its energy depends on this cell more than a compact one's. The lowest form here is split into two 30° partials, side by side. ", "r²SCAN": 0.6, "HSE06": 0.57, "dielectric-dependent r²SCAN hybrid": 0.62}, {"member": "perfect 60° dislocation", "note": "In r²SCAN this cell has little or no gap, so its energy and structure may depend on the few k-points along the line, and a hybrid's gap or moments there can be false. The DFT code warned of unstable_filling in the dielectric-dependent r²SCAN hybrid.", "r²SCAN": 1.4, "HSE06": 1.84, "dielectric-dependent r²SCAN hybrid": 1.9}, {"member": "Lomer edge dislocation", "note": "So whatever happens over about 5 Å from a core may owe more to the cell than to a lone dislocation.", "r²SCAN": 0.76, "HSE06": 0.81, "dielectric-dependent r²SCAN hybrid": 0.77}], "agreement": {"margin": 0.03, "all methods": {"on_each_member's_sign": {"agree": 7, "disagree": 0}, "on_each_pair's_order": {"agree": 20, "disagree": 0, "too_close_to_tell": 1}}, "HSE06 against r²SCAN": {"on_each_member's_sign": {"agree": 7, "disagree": 0}, "on_each_pair's_order": {"agree": 20, "disagree": 0, "too_close_to_tell": 1}, "mean_difference": 0.103, "mean_absolute_difference_as_percent_of_the_mean_size": 12.2, "mean_absolute_difference_in_changes_between_members_as_percent_of_their_mean_size": 45.8}, "dielectric-dependent r²SCAN hybrid against r²SCAN": {"on_each_member's_sign": {"agree": 7, "disagree": 0}, "on_each_pair's_order": {"agree": 21, "disagree": 0}, "mean_difference": 0.0986, "mean_absolute_difference_as_percent_of_the_mean_size": 10.5, "mean_absolute_difference_in_changes_between_members_as_percent_of_their_mean_size": 40.5}}}]}